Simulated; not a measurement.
{"series": "Thermal ALD on CoAl(110) with Al(N(CH3)2)3 and then H2", "what_changes": "the metal's precursor", "about": "These values are gathered from the members' own records, and the series may have further members that aren't given here. A pair of members is compared in the methods that have both. The methods disagree on it if two put it in opposite orders, each by more than any stated margin, and it's otherwise too close to tell if one is within that margin. Signs are counted likewise. A percentage is null where the mean size is within the margin. Agreement between methods doesn't show that they're right.", "quantities": [{"quantity": "the lowest temperature at which the film grows, limited or not, in K", "methods_and_checks": ["Our own mean-field simulations of thermal ALD on one face of the film, every 25 °C from 50 to 650 °C, with rate constants from plane-wave DFT: rev-vdW-DF2's structures and vibrations, and each functional's single points. Doses are 10 Pa of the precursor for 2 s and 100 Pa of each co-reactant for 10 s. optB88-vdW is close kin to rev-vdW-DF2, and RPBE has no dispersion, which can give a molecule a false barrier to landing. The model has only the film's own surface and buries free carbon only where a quantity says so, so it can miss the decomposition that ends a real window. It assumes that by-products never return, so that an uphill cycle can run, that a dose of Si or B limits itself, and that just one layer of a compound film can react in a cycle, and mixes freely. It also assumes that H and a co-reactant's own species don't crowd the precursor's, though in DFT's layers they do. Many windows rest on that, so a note gives rev-vdW-DF2's value with shared crowding where it differs. Each cycle has its own list of steps, whose choice can change a carbon-bearing precursor's growth hundreds of times, and decide whether there is any. A full layer can jam, since a step's products need their whole size in it, which can give a false lack of growth. Growth can be very sensitive to those sizes: making one residue 7% smaller cut one cycle's a hundredfold, and giving fragments that differ only in H their own sizes, in place of one, moved some onsets by over 200 K, in several functionals alike. Growth counts as the film's where it's near its composition, the precursor doesn't go on depositing with its residues, and no one foreign solid stays favoured, with over one atom a nm² of its foreign elements on the face, through all the doses (in unlimited growth, the precursor's) of the last cycle, or of most of the last ones where they swing. One usually is after some dose, so a real film may be impure. Growth doesn't count as self-limited where a longer dose of the precursor, or of a co-reactant with Al or Zn, was found to raise the deposit steeply, to several layers. All four functionals put every checked deposition from a halide, a carbonyl or RuO4 too far uphill, by about half of its enthalpy's mean size, so a lack of growth, or etching, may be false even where they agree. This model missed our pass mark against published processes (70% of each outcome right, and temperatures within 50 K, better than guessing their median and 75% in order). So did an earlier version, whose cases guided its changes. It ran at its own doses, on flat faces, and is fitted to no case, but wasn't built blind to any. Growth counted, self-limited or not, at any temperature that the paper tried, unless one foreign solid stayed favoured. The figures are rev-vdW-DF2's. Its new cases are too few for a pass. Of 6 processes that grew the metal, it grew it in 3, but all of those are just old cases with one more dose. In 6 that grew an oxide or a nitride, it grew no metal, but nothing else either. For 7 precursors, its temperatures of decomposition were a mean 219 K from the published ones (42% of the absolute temperature; +162 K with its sign), or 120 K (23%; +40 K) if their carbon can become graphite, against 85 K for guessing their median. Many of the published ones are only upper bounds, and one is disputed. On the old cases, which are no test of the changes, it grew the metal in 19 of the 24 that did (RPBE in 4, and rev-vdW-DF2 in 2 if every adsorbate crowds every other), and wrongly in 3 of the 11 that didn't. It was off by 78 K (16%; +58 K) in 18 lowest reported temperatures of growth, against 47 K for guessing, and by 267 K (50%; +255 K) in 8 of decomposition, or 126 K (24%; +37 K) with graphite, against 86 K. Temperatures outside 50 to 650 °C count as those ends, and without graphite 9 of the 15 precursors didn't decompose below 650 °C. Most of the processes that grew the metal burn the ligands of Ru, Rh or Ir, and none confirms the model's growth from a chloride, or of a silicide or an aluminide. The model also missed our pass mark on published processes for Co, Cu, Ni, Pt, W and four nitrides, with no silicide or aluminide among them. They were listed beforehand, but the model was then changed after runs on closely related cycles, and a few weren't calculated. In rev-vdW-DF2 it grew the metal in 13 of 15 that did (7 if every adsorbate crowds every other, and 4 in RPBE), though two of those were only a Cu precursor's own decomposition. The count stayed at 13 until more of nitrogen's steps were added, which made it 14, but that came after these results had been seen, so the gain is no test. It grew the metal in just 2 of 12 more that had been set aside as poorer tests. It grew a conducting nitride in 2 of 10 that did, and only from 450 °C. Of 28 that gave an oxide, another nitride or nothing, it wrongly grew the conductor in 11 (4 with that crowding), and nothing in 14. With O₂ or O₃ as the only co-reactant, all 12 processes of Co, Cu, Ni and W really gave oxides, but it gave the metal in 7. It was off by a mean 122 K (23% of the absolute temperature; +89 K with its sign) in 11 lowest reported temperatures of growth, most of all on the nitrides, against 79 K for guessing their median. In 11 temperatures of decomposition, many only bounds and none on Cu or Ni, it was off by 264 K (51%; +264 K), or 135 K (26%; +84 K) with graphite, against 66 K. Those figures count as 650 °C the 2 that didn't grow below that, and the 7 that didn't decompose (1 with graphite)."], "members": [{"member": "Co(CH2CHCH2)(CO)3", "note": "None up to 923 K in rev-vdW-DF2, r²SCAN+rVV10, optB88-vdW and RPBE. How much of it would form wasn't calculated. Any metal from the precursor by itself grows at this compound face's rates, though it would soon cover the face, so such growth may be false. The precursor's carbon has no sink in the model's main runs, so any that stays shuts the face, and limits the growth by assumption. A lack of deposition by the precursor alone, or a window's upper end, is therefore no sign that it's stable. In the other limit, if its carbon can also become graphite with no barrier, which may be too easy, the precursor alone first goes on depositing at 150 °C in rev-vdW-DF2. Only bare C atoms and chains become graphite, so any other fragments can jam the face, and delay that by over 100 K. In rev-vdW-DF2 at 375 to 400 °C a dose converts or removes nearly all of the main solid in the one layer within reach, so with a deeper reach it might go on."}, {"member": "Co(CO)3(NO)", "note": "None up to 923 K in rev-vdW-DF2, r²SCAN+rVV10, optB88-vdW and RPBE. The cycles already deposit from 848 K in rev-vdW-DF2 (solid Al2O3) and 848 K in optB88-vdW (solid Al2O3), and only the favouring of that solid keeps this from counting. How much of it would form wasn't calculated. Any metal from the precursor by itself grows at this compound face's rates, though it would soon cover the face, so such growth may be false. The precursor's carbon has no sink in the model's main runs, so any that stays shuts the face, and limits the growth by assumption. A lack of deposition by the precursor alone, or a window's upper end, is therefore no sign that it's stable. In the other limit, if its carbon can also become graphite with no barrier, which may be too easy, the precursor alone still stops up to 650 °C in rev-vdW-DF2. Other residues, or fragments that don't reach bare C, can still shut the face, so that is no sign of stability either. Near or below the simulated amounts of N* and O*, DFT's layers rebuild the face or react, so their saturation is unsure, and a real face may go on reacting."}, {"member": "Co(EtCp)2", "note": "None up to 923 K in rev-vdW-DF2, r²SCAN+rVV10, optB88-vdW and RPBE. With shared crowding, 823 K. The precursor's carbon has no sink in the model's main runs, so any that stays shuts the face, and limits the growth by assumption. A lack of deposition by the precursor alone, or a window's upper end, is therefore no sign that it's stable. In the other limit, if its carbon can also become graphite with no barrier, which may be too easy, the precursor alone first goes on depositing at 550 °C in rev-vdW-DF2. Only bare C atoms and chains become graphite, so any other fragments can jam the face, and delay that by over 100 K."}, {"member": "Co(Me-amd)2", "note": "None up to 923 K in r²SCAN+rVV10 and RPBE. With shared crowding, none. How much of it would form wasn't calculated. At 375 °C rev-vdW-DF2 favours solid C after Co(Me-amd)2, by 1.07 eV an atom; and AlN after Al(N(CH3)2)3, by 1.19 eV an atom. The model keeps such atoms on top, for another dose to remove, so a real film may be less pure, or that solid. The precursor's carbon has no sink in the model's main runs, so any that stays shuts the face, and limits the growth by assumption. A lack of deposition by the precursor alone, or a window's upper end, is therefore no sign that it's stable. In the other limit, if its carbon can also become graphite with no barrier, which may be too easy, the precursor alone first goes on depositing at 150 °C in rev-vdW-DF2. Only bare C atoms and chains become graphite, so any other fragments can jam the face, and delay that by over 100 K. Each functional takes free Co(Me-amd)2 at its own lowest spin, with 1 unpaired electron in rev-vdW-DF2, but 3 in r²SCAN+rVV10. On the face they all began from rev-vdW-DF2's spin, so one that favours another may bind it too weakly, by up to several tenths of an eV. In rev-vdW-DF2 at 400 °C a dose converts or removes nearly all of the main solid in the one layer within reach, so with a deeper reach it might go on.", "rev-vdW-DF2": 648.0, "optB88-vdW": 648.0}, {"member": "Co(acac)2", "note": "None up to 923 K in rev-vdW-DF2, r²SCAN+rVV10 and RPBE. With shared crowding, 773 K. The precursor's carbon has no sink in the model's main runs, so any that stays shuts the face, and limits the growth by assumption. A lack of deposition by the precursor alone, or a window's upper end, is therefore no sign that it's stable. In the other limit, if its carbon can also become graphite with no barrier, which may be too easy, the precursor alone first goes on depositing at 600 °C in rev-vdW-DF2. Only bare C atoms and chains become graphite, so any other fragments can jam the face, and delay that by over 100 K. Each functional takes free Co(acac)2 at its own lowest spin, with 1 unpaired electron in rev-vdW-DF2, but 3 in r²SCAN+rVV10. On the face they all began from rev-vdW-DF2's spin, so one that favours another may bind it too weakly, by up to several tenths of an eV.", "optB88-vdW": 823.0}, {"member": "Co(acac)3", "note": "None up to 923 K in rev-vdW-DF2, r²SCAN+rVV10 and RPBE. The precursor's carbon has no sink in the model's main runs, so any that stays shuts the face, and limits the growth by assumption. A lack of deposition by the precursor alone, or a window's upper end, is therefore no sign that it's stable. In the other limit, if its carbon can also become graphite with no barrier, which may be too easy, the precursor alone first goes on depositing at 550 °C in rev-vdW-DF2. Only bare C atoms and chains become graphite, so any other fragments can jam the face, and delay that by over 100 K.", "optB88-vdW": 798.0}, {"member": "Co(iPr-amd)2", "note": "None up to 923 K in rev-vdW-DF2, r²SCAN+rVV10, optB88-vdW and RPBE. As the precursor lands, a ligand already lets go of much of its hold on the metal, so its binding includes that, and its first barriers aren't those of the whole molecule. Whether a search finds such a form is partly chance, and can make similar precursors' binding differ by over 2 eV. The precursor's carbon has no sink in the model's main runs, so any that stays shuts the face, and limits the growth by assumption. A lack of deposition by the precursor alone, or a window's upper end, is therefore no sign that it's stable. In the other limit, if its carbon can also become graphite with no barrier, which may be too easy, the precursor alone first goes on depositing at 475 °C in rev-vdW-DF2. Only bare C atoms and chains become graphite, so any other fragments can jam the face, and delay that by over 100 K. Each functional takes free Co(iPr-amd)2 at its own lowest spin, with 1 unpaired electron in rev-vdW-DF2, but 3 in r²SCAN+rVV10 and 3 in RPBE. On the face they all began from rev-vdW-DF2's spin, so one that favours another may bind it too weakly, by up to several tenths of an eV."}, {"member": "Co(iPr-dad)2", "note": "None up to 923 K in rev-vdW-DF2, r²SCAN+rVV10, optB88-vdW and RPBE. The precursor's carbon has no sink in the model's main runs, so any that stays shuts the face, and limits the growth by assumption. A lack of deposition by the precursor alone, or a window's upper end, is therefore no sign that it's stable. In the other limit, if its carbon can also become graphite with no barrier, which may be too easy, the precursor alone first goes on depositing at 475 °C in rev-vdW-DF2. Only bare C atoms and chains become graphite, so any other fragments can jam the face, and delay that by over 100 K."}, {"member": "Co(tmeda)Cl2", "note": "None up to 923 K in RPBE. With shared crowding, none. The cycles already deposit from 498 K in rev-vdW-DF2 (solid AlN), 623 K in r²SCAN+rVV10 (solid AlN) and 473 K in optB88-vdW (solid AlN), and only the favouring of that solid keeps this from counting. How much of it would form wasn't calculated. The precursor's carbon has no sink in the model's main runs, so any that stays shuts the face, and limits the growth by assumption. A lack of deposition by the precursor alone, or a window's upper end, is therefore no sign that it's stable. In the other limit, if its carbon can also become graphite with no barrier, which may be too easy, the precursor alone first goes on depositing at 500 °C in rev-vdW-DF2. Only bare C atoms and chains become graphite, so any other fragments can jam the face, and delay that by over 100 K. At 325 °C in r²SCAN+rVV10, where no growth is given, Co starts to deposit within 200 more cycles, though perhaps not as the pure film. A functional was run so long at one temperature at most, so growth may start late at others too.", "rev-vdW-DF2": 648.0, "r²SCAN+rVV10": 698.0, "optB88-vdW": 623.0}, {"member": "Co2(CO)8", "note": "None up to 923 K in rev-vdW-DF2, r²SCAN+rVV10, optB88-vdW and RPBE. The cycles already deposit from 723 K in rev-vdW-DF2 (solid C), 798 K in r²SCAN+rVV10 (solid C) and 748 K in optB88-vdW (solid C), and only the favouring of that solid keeps this from counting. How much of it would form wasn't calculated. Any metal from the precursor by itself grows at this compound face's rates, though it would soon cover the face, so such growth may be false. The precursor's carbon has no sink in the model's main runs, so any that stays shuts the face, and limits the growth by assumption. A lack of deposition by the precursor alone, or a window's upper end, is therefore no sign that it's stable. In the other limit, if its carbon can also become graphite with no barrier, which may be too easy, the precursor alone first goes on depositing at 75 °C in rev-vdW-DF2. Only bare C atoms and chains become graphite, so any other fragments can jam the face, and delay that by over 100 K."}, {"member": "CoCl2", "note": "None up to 923 K in RPBE. With shared crowding, none. How much of it would form wasn't calculated. At 175 °C rev-vdW-DF2 favours solid CoCl2 after CoCl2, by 0.05 eV an atom; and C after Al(N(CH3)2)3, by 1.14 eV an atom; and AlN after H2, by 0.97 eV an atom. The model keeps such atoms on top, for another dose to remove, so a real film may be less pure, or that solid. For this halide the functionals may err downhill. rev-vdW-DF2's enthalpy of 1/2 [CoCl2]2(g) → Co(s) + Cl2(g) at 25 °C is 0.99 eV, 40% under ωB97M-V's 1.66 (which uses the metal's measured sublimation), and optB88-vdW's is near it. So their growth, above all by the precursor alone, may be false or begin too cold. Any metal from the precursor by itself grows at this compound face's rates, though it would soon cover the face, so such growth may be false. AlCl3 leaves as fast as its vapour pressure in the model allows at 50 °C in optB88-vdW. That rate is an upper bound, and the pressure can be several powers of ten off, so any etching, onset or end of growth there is unsure. In rev-vdW-DF2 CoCl2's dose is over 10,000 times its vapour pressure at 50 to 225 °C, so it would probably just condense there. The model doesn't let it, so any growth there may be false. In rev-vdW-DF2 at 175 to 400 °C a dose converts or removes nearly all of the main solid in the one layer within reach, so with a deeper reach it might go on. Near or below the simulated amounts of Cl*, DFT's layers rebuild the face or react, so their saturation is unsure, and a real face may go on reacting.", "r²SCAN+rVV10": 498.0, "optB88-vdW": 623.0}, {"member": "CoCp(CO)2", "note": "None up to 923 K in rev-vdW-DF2, optB88-vdW and RPBE. The cycles already deposit from 648 K in rev-vdW-DF2 (solid C), 623 K in r²SCAN+rVV10 (solid AlN) and 673 K in optB88-vdW (solid C), and only the favouring of that solid keeps this from counting. How much of it would form wasn't calculated. The precursor's carbon has no sink in the model's main runs, so any that stays shuts the face, and limits the growth by assumption. A lack of deposition by the precursor alone, or a window's upper end, is therefore no sign that it's stable. In the other limit, if its carbon can also become graphite with no barrier, which may be too easy, the precursor alone first goes on depositing at 350 °C in rev-vdW-DF2. Only bare C atoms and chains become graphite, so any other fragments can jam the face, and delay that by over 100 K. At 325 °C in r²SCAN+rVV10; 400 °C in optB88-vdW the cycles don't settle, but swing, and their mean is given. Such swings need the model's uniform layer, and may not be real. In rev-vdW-DF2 at 350 °C a dose converts or removes nearly all of the main solid in the one layer within reach, so with a deeper reach it might go on.", "r²SCAN+rVV10": 648.0}, {"member": "CoCp2", "note": "None up to 923 K in r²SCAN+rVV10 and RPBE. With shared crowding, none. The precursor's carbon has no sink in the model's main runs, so any that stays shuts the face, and limits the growth by assumption. A lack of deposition by the precursor alone, or a window's upper end, is therefore no sign that it's stable. In the other limit, if its carbon can also become graphite with no barrier, which may be too easy, the precursor alone first goes on depositing at 325 °C in rev-vdW-DF2. Only bare C atoms and chains become graphite, so any other fragments can jam the face, and delay that by over 100 K. In rev-vdW-DF2 at 375 °C a dose converts or removes nearly all of the main solid in the one layer within reach, so with a deeper reach it might go on.", "rev-vdW-DF2": 798.0, "optB88-vdW": 773.0}, {"member": "CoH(PF3)4", "note": "None up to 923 K in rev-vdW-DF2, r²SCAN+rVV10, optB88-vdW and RPBE. Any metal from the precursor by itself grows at this compound face's rates, though it would soon cover the face, so such growth may be false. AlF leaves as fast as its vapour pressure in the model allows at 275 °C in rev-vdW-DF2. That rate is an upper bound, and the pressure can be several powers of ten off, so any etching, onset or end of growth there is unsure."}]}, {"quantity": "the lowest temperature at which the precursor by itself goes on depositing its metal, or a carbide, nitride, oxide or phosphide of it, in K", "methods_and_checks": ["Our own mean-field simulations of thermal ALD on one face of the film, every 25 °C from 50 to 650 °C, with rate constants from plane-wave DFT: rev-vdW-DF2's structures and vibrations, and each functional's single points. Doses are 10 Pa of the precursor for 2 s and 100 Pa of each co-reactant for 10 s. optB88-vdW is close kin to rev-vdW-DF2, and RPBE has no dispersion, which can give a molecule a false barrier to landing. The model has only the film's own surface and buries free carbon only where a quantity says so, so it can miss the decomposition that ends a real window. It assumes that by-products never return, so that an uphill cycle can run, that a dose of Si or B limits itself, and that just one layer of a compound film can react in a cycle, and mixes freely. It also assumes that H and a co-reactant's own species don't crowd the precursor's, though in DFT's layers they do. Many windows rest on that, so a note gives rev-vdW-DF2's value with shared crowding where it differs. Each cycle has its own list of steps, whose choice can change a carbon-bearing precursor's growth hundreds of times, and decide whether there is any. A full layer can jam, since a step's products need their whole size in it, which can give a false lack of growth. Growth can be very sensitive to those sizes: making one residue 7% smaller cut one cycle's a hundredfold, and giving fragments that differ only in H their own sizes, in place of one, moved some onsets by over 200 K, in several functionals alike. Growth counts as the film's where it's near its composition, the precursor doesn't go on depositing with its residues, and no one foreign solid stays favoured, with over one atom a nm² of its foreign elements on the face, through all the doses (in unlimited growth, the precursor's) of the last cycle, or of most of the last ones where they swing. One usually is after some dose, so a real film may be impure. Growth doesn't count as self-limited where a longer dose of the precursor, or of a co-reactant with Al or Zn, was found to raise the deposit steeply, to several layers. All four functionals put every checked deposition from a halide, a carbonyl or RuO4 too far uphill, by about half of its enthalpy's mean size, so a lack of growth, or etching, may be false even where they agree. This model missed our pass mark against published processes (70% of each outcome right, and temperatures within 50 K, better than guessing their median and 75% in order). So did an earlier version, whose cases guided its changes. It ran at its own doses, on flat faces, and is fitted to no case, but wasn't built blind to any. Growth counted, self-limited or not, at any temperature that the paper tried, unless one foreign solid stayed favoured. The figures are rev-vdW-DF2's. Its new cases are too few for a pass. Of 6 processes that grew the metal, it grew it in 3, but all of those are just old cases with one more dose. In 6 that grew an oxide or a nitride, it grew no metal, but nothing else either. For 7 precursors, its temperatures of decomposition were a mean 219 K from the published ones (42% of the absolute temperature; +162 K with its sign), or 120 K (23%; +40 K) if their carbon can become graphite, against 85 K for guessing their median. Many of the published ones are only upper bounds, and one is disputed. On the old cases, which are no test of the changes, it grew the metal in 19 of the 24 that did (RPBE in 4, and rev-vdW-DF2 in 2 if every adsorbate crowds every other), and wrongly in 3 of the 11 that didn't. It was off by 78 K (16%; +58 K) in 18 lowest reported temperatures of growth, against 47 K for guessing, and by 267 K (50%; +255 K) in 8 of decomposition, or 126 K (24%; +37 K) with graphite, against 86 K. Temperatures outside 50 to 650 °C count as those ends, and without graphite 9 of the 15 precursors didn't decompose below 650 °C. Most of the processes that grew the metal burn the ligands of Ru, Rh or Ir, and none confirms the model's growth from a chloride, or of a silicide or an aluminide. The model also missed our pass mark on published processes for Co, Cu, Ni, Pt, W and four nitrides, with no silicide or aluminide among them. They were listed beforehand, but the model was then changed after runs on closely related cycles, and a few weren't calculated. In rev-vdW-DF2 it grew the metal in 13 of 15 that did (7 if every adsorbate crowds every other, and 4 in RPBE), though two of those were only a Cu precursor's own decomposition. The count stayed at 13 until more of nitrogen's steps were added, which made it 14, but that came after these results had been seen, so the gain is no test. It grew the metal in just 2 of 12 more that had been set aside as poorer tests. It grew a conducting nitride in 2 of 10 that did, and only from 450 °C. Of 28 that gave an oxide, another nitride or nothing, it wrongly grew the conductor in 11 (4 with that crowding), and nothing in 14. With O₂ or O₃ as the only co-reactant, all 12 processes of Co, Cu, Ni and W really gave oxides, but it gave the metal in 7. It was off by a mean 122 K (23% of the absolute temperature; +89 K with its sign) in 11 lowest reported temperatures of growth, most of all on the nitrides, against 79 K for guessing their median. In 11 temperatures of decomposition, many only bounds and none on Cu or Ni, it was off by 264 K (51%; +264 K), or 135 K (26%; +84 K) with graphite, against 66 K. Those figures count as 650 °C the 2 that didn't grow below that, and the 7 that didn't decompose (1 with graphite)."], "members": [{"member": "Co(CH2CHCH2)(CO)3", "note": "No temperature can be given in RPBE. Any metal from the precursor by itself grows at this compound face's rates, though it would soon cover the face, so such growth may be false. The precursor's carbon has no sink in the model's main runs, so any that stays shuts the face, and limits the growth by assumption. A lack of deposition by the precursor alone, or a window's upper end, is therefore no sign that it's stable. In the other limit, if its carbon can also become graphite with no barrier, which may be too easy, the precursor alone first goes on depositing at 150 °C in rev-vdW-DF2. Only bare C atoms and chains become graphite, so any other fragments can jam the face, and delay that by over 100 K.", "rev-vdW-DF2": 423.0, "r²SCAN+rVV10": 498.0, "optB88-vdW": 398.0}, {"member": "Co(CO)3(NO)", "note": "No temperature can be given in rev-vdW-DF2, r²SCAN+rVV10 and optB88-vdW. Any metal from the precursor by itself grows at this compound face's rates, though it would soon cover the face, so such growth may be false. The precursor's carbon has no sink in the model's main runs, so any that stays shuts the face, and limits the growth by assumption. A lack of deposition by the precursor alone, or a window's upper end, is therefore no sign that it's stable. In the other limit, if its carbon can also become graphite with no barrier, which may be too easy, the precursor alone still stops up to 650 °C in rev-vdW-DF2. Other residues, or fragments that don't reach bare C, can still shut the face, so that is no sign of stability either. Near or below the simulated amounts of N* and O*, DFT's layers rebuild the face or react, so their saturation is unsure, and a real face may go on reacting.", "RPBE": 848.0}, {"member": "Co(EtCp)2", "note": "No temperature can be given in rev-vdW-DF2, r²SCAN+rVV10, optB88-vdW and RPBE. The precursor's carbon has no sink in the model's main runs, so any that stays shuts the face, and limits the growth by assumption. A lack of deposition by the precursor alone, or a window's upper end, is therefore no sign that it's stable. In the other limit, if its carbon can also become graphite with no barrier, which may be too easy, the precursor alone first goes on depositing at 550 °C in rev-vdW-DF2. Only bare C atoms and chains become graphite, so any other fragments can jam the face, and delay that by over 100 K."}, {"member": "Co(Me-amd)2", "note": "No temperature can be given in rev-vdW-DF2, r²SCAN+rVV10, optB88-vdW and RPBE. The precursor's carbon has no sink in the model's main runs, so any that stays shuts the face, and limits the growth by assumption. A lack of deposition by the precursor alone, or a window's upper end, is therefore no sign that it's stable. In the other limit, if its carbon can also become graphite with no barrier, which may be too easy, the precursor alone first goes on depositing at 150 °C in rev-vdW-DF2. Only bare C atoms and chains become graphite, so any other fragments can jam the face, and delay that by over 100 K. Each functional takes free Co(Me-amd)2 at its own lowest spin, with 1 unpaired electron in rev-vdW-DF2, but 3 in r²SCAN+rVV10. On the face they all began from rev-vdW-DF2's spin, so one that favours another may bind it too weakly, by up to several tenths of an eV."}, {"member": "Co(acac)2", "note": "No temperature can be given in rev-vdW-DF2, r²SCAN+rVV10, optB88-vdW and RPBE. The precursor's carbon has no sink in the model's main runs, so any that stays shuts the face, and limits the growth by assumption. A lack of deposition by the precursor alone, or a window's upper end, is therefore no sign that it's stable. In the other limit, if its carbon can also become graphite with no barrier, which may be too easy, the precursor alone first goes on depositing at 600 °C in rev-vdW-DF2. Only bare C atoms and chains become graphite, so any other fragments can jam the face, and delay that by over 100 K. Each functional takes free Co(acac)2 at its own lowest spin, with 1 unpaired electron in rev-vdW-DF2, but 3 in r²SCAN+rVV10. On the face they all began from rev-vdW-DF2's spin, so one that favours another may bind it too weakly, by up to several tenths of an eV."}, {"member": "Co(acac)3", "note": "No temperature can be given in rev-vdW-DF2, r²SCAN+rVV10, optB88-vdW and RPBE. The precursor's carbon has no sink in the model's main runs, so any that stays shuts the face, and limits the growth by assumption. A lack of deposition by the precursor alone, or a window's upper end, is therefore no sign that it's stable. In the other limit, if its carbon can also become graphite with no barrier, which may be too easy, the precursor alone first goes on depositing at 550 °C in rev-vdW-DF2. Only bare C atoms and chains become graphite, so any other fragments can jam the face, and delay that by over 100 K."}, {"member": "Co(iPr-amd)2", "note": "No temperature can be given in rev-vdW-DF2, r²SCAN+rVV10, optB88-vdW and RPBE. As the precursor lands, a ligand already lets go of much of its hold on the metal, so its binding includes that, and its first barriers aren't those of the whole molecule. Whether a search finds such a form is partly chance, and can make similar precursors' binding differ by over 2 eV. The precursor's carbon has no sink in the model's main runs, so any that stays shuts the face, and limits the growth by assumption. A lack of deposition by the precursor alone, or a window's upper end, is therefore no sign that it's stable. In the other limit, if its carbon can also become graphite with no barrier, which may be too easy, the precursor alone first goes on depositing at 475 °C in rev-vdW-DF2. Only bare C atoms and chains become graphite, so any other fragments can jam the face, and delay that by over 100 K. Each functional takes free Co(iPr-amd)2 at its own lowest spin, with 1 unpaired electron in rev-vdW-DF2, but 3 in r²SCAN+rVV10 and 3 in RPBE. On the face they all began from rev-vdW-DF2's spin, so one that favours another may bind it too weakly, by up to several tenths of an eV."}, {"member": "Co(iPr-dad)2", "note": "No temperature can be given in rev-vdW-DF2, r²SCAN+rVV10, optB88-vdW and RPBE. The precursor's carbon has no sink in the model's main runs, so any that stays shuts the face, and limits the growth by assumption. A lack of deposition by the precursor alone, or a window's upper end, is therefore no sign that it's stable. In the other limit, if its carbon can also become graphite with no barrier, which may be too easy, the precursor alone first goes on depositing at 475 °C in rev-vdW-DF2. Only bare C atoms and chains become graphite, so any other fragments can jam the face, and delay that by over 100 K."}, {"member": "Co(tmeda)Cl2", "note": "No temperature can be given in rev-vdW-DF2, r²SCAN+rVV10, optB88-vdW and RPBE. The precursor's carbon has no sink in the model's main runs, so any that stays shuts the face, and limits the growth by assumption. A lack of deposition by the precursor alone, or a window's upper end, is therefore no sign that it's stable. In the other limit, if its carbon can also become graphite with no barrier, which may be too easy, the precursor alone first goes on depositing at 500 °C in rev-vdW-DF2. Only bare C atoms and chains become graphite, so any other fragments can jam the face, and delay that by over 100 K."}, {"member": "Co2(CO)8", "note": "Perhaps lower in optB88-vdW and RPBE. Any metal from the precursor by itself grows at this compound face's rates, though it would soon cover the face, so such growth may be false. The precursor's carbon has no sink in the model's main runs, so any that stays shuts the face, and limits the growth by assumption. A lack of deposition by the precursor alone, or a window's upper end, is therefore no sign that it's stable. In the other limit, if its carbon can also become graphite with no barrier, which may be too easy, the precursor alone first goes on depositing at 75 °C in rev-vdW-DF2. Only bare C atoms and chains become graphite, so any other fragments can jam the face, and delay that by over 100 K.", "rev-vdW-DF2": 348.0, "r²SCAN+rVV10": 373.0, "optB88-vdW": 323.0, "RPBE": 323.0}, {"member": "CoCl2", "note": "None up to 923 K in r²SCAN+rVV10 and RPBE. For this halide the functionals may err downhill. rev-vdW-DF2's enthalpy of 1/2 [CoCl2]2(g) → Co(s) + Cl2(g) at 25 °C is 0.99 eV, 40% under ωB97M-V's 1.66 (which uses the metal's measured sublimation), and optB88-vdW's is near it. So their growth, above all by the precursor alone, may be false or begin too cold. Any metal from the precursor by itself grows at this compound face's rates, though it would soon cover the face, so such growth may be false. In rev-vdW-DF2 CoCl2's dose is over 10,000 times its vapour pressure at 50 to 225 °C, so it would probably just condense there. The model doesn't let it, so any growth there may be false. Near or below the simulated amounts of Cl*, DFT's layers rebuild the face or react, so their saturation is unsure, and a real face may go on reacting.", "rev-vdW-DF2": 573.0, "optB88-vdW": 598.0}, {"member": "CoCp(CO)2", "note": "No temperature can be given in rev-vdW-DF2, r²SCAN+rVV10, optB88-vdW and RPBE. The precursor's carbon has no sink in the model's main runs, so any that stays shuts the face, and limits the growth by assumption. A lack of deposition by the precursor alone, or a window's upper end, is therefore no sign that it's stable. In the other limit, if its carbon can also become graphite with no barrier, which may be too easy, the precursor alone first goes on depositing at 350 °C in rev-vdW-DF2. Only bare C atoms and chains become graphite, so any other fragments can jam the face, and delay that by over 100 K."}, {"member": "CoCp2", "note": "No temperature can be given in rev-vdW-DF2, r²SCAN+rVV10, optB88-vdW and RPBE. The precursor's carbon has no sink in the model's main runs, so any that stays shuts the face, and limits the growth by assumption. A lack of deposition by the precursor alone, or a window's upper end, is therefore no sign that it's stable. In the other limit, if its carbon can also become graphite with no barrier, which may be too easy, the precursor alone first goes on depositing at 325 °C in rev-vdW-DF2. Only bare C atoms and chains become graphite, so any other fragments can jam the face, and delay that by over 100 K."}, {"member": "CoH(PF3)4", "note": "None up to 923 K in RPBE. Any metal from the precursor by itself grows at this compound face's rates, though it would soon cover the face, so such growth may be false. AlF leaves as fast as its vapour pressure in the model allows at 275 °C in rev-vdW-DF2. That rate is an upper bound, and the pressure can be several powers of ten off, so any etching, onset or end of growth there is unsure.", "rev-vdW-DF2": 773.0, "r²SCAN+rVV10": 898.0, "optB88-vdW": 723.0}], "agreement": {"all methods but RPBE": {"on_each_member's_sign": {"agree": 4, "disagree": 0}, "on_each_pair's_order": {"agree": 6, "disagree": 0}}, "all methods": {"on_each_member's_sign": {"agree": 4, "disagree": 0}, "on_each_pair's_order": {"agree": 6, "disagree": 0}}, "optB88-vdW against rev-vdW-DF2": {"on_each_member's_sign": {"agree": 4, "disagree": 0}, "on_each_pair's_order": {"agree": 6, "disagree": 0}, "mean_difference": -18.8, "mean_absolute_difference_as_percent_of_the_mean_size": 5.9, "mean_absolute_difference_in_changes_between_members_as_percent_of_their_mean_size": 15.8}, "r²SCAN+rVV10 against rev-vdW-DF2": {"on_each_member's_sign": {"agree": 3, "disagree": 0}, "on_each_pair's_order": {"agree": 3, "disagree": 0}, "mean_absolute_difference_as_percent_of_the_mean_size": 14.6, "mean_absolute_difference_in_changes_between_members_as_percent_of_their_mean_size": 23.5}}}, {"quantity": "the lowest temperature at which one dose of the precursor by itself leaves a C atom a nm² in broken ligands, in K", "methods_and_checks": ["Our own mean-field simulations of thermal ALD on one face of the film, every 25 °C from 50 to 650 °C, with rate constants from plane-wave DFT: rev-vdW-DF2's structures and vibrations, and each functional's single points. Doses are 10 Pa of the precursor for 2 s and 100 Pa of each co-reactant for 10 s. optB88-vdW is close kin to rev-vdW-DF2, and RPBE has no dispersion, which can give a molecule a false barrier to landing. The model has only the film's own surface and buries free carbon only where a quantity says so, so it can miss the decomposition that ends a real window. It assumes that by-products never return, so that an uphill cycle can run, that a dose of Si or B limits itself, and that just one layer of a compound film can react in a cycle, and mixes freely. It also assumes that H and a co-reactant's own species don't crowd the precursor's, though in DFT's layers they do. Many windows rest on that, so a note gives rev-vdW-DF2's value with shared crowding where it differs. Each cycle has its own list of steps, whose choice can change a carbon-bearing precursor's growth hundreds of times, and decide whether there is any. A full layer can jam, since a step's products need their whole size in it, which can give a false lack of growth. Growth can be very sensitive to those sizes: making one residue 7% smaller cut one cycle's a hundredfold, and giving fragments that differ only in H their own sizes, in place of one, moved some onsets by over 200 K, in several functionals alike. Growth counts as the film's where it's near its composition, the precursor doesn't go on depositing with its residues, and no one foreign solid stays favoured, with over one atom a nm² of its foreign elements on the face, through all the doses (in unlimited growth, the precursor's) of the last cycle, or of most of the last ones where they swing. One usually is after some dose, so a real film may be impure. Growth doesn't count as self-limited where a longer dose of the precursor, or of a co-reactant with Al or Zn, was found to raise the deposit steeply, to several layers. All four functionals put every checked deposition from a halide, a carbonyl or RuO4 too far uphill, by about half of its enthalpy's mean size, so a lack of growth, or etching, may be false even where they agree. This model missed our pass mark against published processes (70% of each outcome right, and temperatures within 50 K, better than guessing their median and 75% in order). So did an earlier version, whose cases guided its changes. It ran at its own doses, on flat faces, and is fitted to no case, but wasn't built blind to any. Growth counted, self-limited or not, at any temperature that the paper tried, unless one foreign solid stayed favoured. The figures are rev-vdW-DF2's. Its new cases are too few for a pass. Of 6 processes that grew the metal, it grew it in 3, but all of those are just old cases with one more dose. In 6 that grew an oxide or a nitride, it grew no metal, but nothing else either. For 7 precursors, its temperatures of decomposition were a mean 219 K from the published ones (42% of the absolute temperature; +162 K with its sign), or 120 K (23%; +40 K) if their carbon can become graphite, against 85 K for guessing their median. Many of the published ones are only upper bounds, and one is disputed. On the old cases, which are no test of the changes, it grew the metal in 19 of the 24 that did (RPBE in 4, and rev-vdW-DF2 in 2 if every adsorbate crowds every other), and wrongly in 3 of the 11 that didn't. It was off by 78 K (16%; +58 K) in 18 lowest reported temperatures of growth, against 47 K for guessing, and by 267 K (50%; +255 K) in 8 of decomposition, or 126 K (24%; +37 K) with graphite, against 86 K. Temperatures outside 50 to 650 °C count as those ends, and without graphite 9 of the 15 precursors didn't decompose below 650 °C. Most of the processes that grew the metal burn the ligands of Ru, Rh or Ir, and none confirms the model's growth from a chloride, or of a silicide or an aluminide. The model also missed our pass mark on published processes for Co, Cu, Ni, Pt, W and four nitrides, with no silicide or aluminide among them. They were listed beforehand, but the model was then changed after runs on closely related cycles, and a few weren't calculated. In rev-vdW-DF2 it grew the metal in 13 of 15 that did (7 if every adsorbate crowds every other, and 4 in RPBE), though two of those were only a Cu precursor's own decomposition. The count stayed at 13 until more of nitrogen's steps were added, which made it 14, but that came after these results had been seen, so the gain is no test. It grew the metal in just 2 of 12 more that had been set aside as poorer tests. It grew a conducting nitride in 2 of 10 that did, and only from 450 °C. Of 28 that gave an oxide, another nitride or nothing, it wrongly grew the conductor in 11 (4 with that crowding), and nothing in 14. With O₂ or O₃ as the only co-reactant, all 12 processes of Co, Cu, Ni and W really gave oxides, but it gave the metal in 7. It was off by a mean 122 K (23% of the absolute temperature; +89 K with its sign) in 11 lowest reported temperatures of growth, most of all on the nitrides, against 79 K for guessing their median. In 11 temperatures of decomposition, many only bounds and none on Cu or Ni, it was off by 264 K (51%; +264 K), or 135 K (26%; +84 K) with graphite, against 66 K. Those figures count as 650 °C the 2 that didn't grow below that, and the 7 that didn't decompose (1 with graphite)."], "members": [{"member": "Co(CH2CHCH2)(CO)3", "note": "None up to 923 K in RPBE. Perhaps lower in rev-vdW-DF2, r²SCAN+rVV10 and optB88-vdW. Any metal from the precursor by itself grows at this compound face's rates, though it would soon cover the face, so such growth may be false. The precursor's carbon has no sink in the model's main runs, so any that stays shuts the face, and limits the growth by assumption. A lack of deposition by the precursor alone, or a window's upper end, is therefore no sign that it's stable. In the other limit, if its carbon can also become graphite with no barrier, which may be too easy, the precursor alone first goes on depositing at 150 °C in rev-vdW-DF2. Only bare C atoms and chains become graphite, so any other fragments can jam the face, and delay that by over 100 K.", "rev-vdW-DF2": 323.0, "r²SCAN+rVV10": 323.0, "optB88-vdW": 323.0}, {"member": "Co(CO)3(NO)", "note": "None up to 923 K in rev-vdW-DF2, r²SCAN+rVV10, optB88-vdW and RPBE. Any metal from the precursor by itself grows at this compound face's rates, though it would soon cover the face, so such growth may be false. The precursor's carbon has no sink in the model's main runs, so any that stays shuts the face, and limits the growth by assumption. A lack of deposition by the precursor alone, or a window's upper end, is therefore no sign that it's stable. In the other limit, if its carbon can also become graphite with no barrier, which may be too easy, the precursor alone still stops up to 650 °C in rev-vdW-DF2. Other residues, or fragments that don't reach bare C, can still shut the face, so that is no sign of stability either. Near or below the simulated amounts of N* and O*, DFT's layers rebuild the face or react, so their saturation is unsure, and a real face may go on reacting."}, {"member": "Co(EtCp)2", "note": "None up to 923 K in RPBE. Perhaps lower in rev-vdW-DF2, r²SCAN+rVV10 and optB88-vdW. The precursor's carbon has no sink in the model's main runs, so any that stays shuts the face, and limits the growth by assumption. A lack of deposition by the precursor alone, or a window's upper end, is therefore no sign that it's stable. In the other limit, if its carbon can also become graphite with no barrier, which may be too easy, the precursor alone first goes on depositing at 550 °C in rev-vdW-DF2. Only bare C atoms and chains become graphite, so any other fragments can jam the face, and delay that by over 100 K.", "rev-vdW-DF2": 323.0, "r²SCAN+rVV10": 323.0, "optB88-vdW": 323.0}, {"member": "Co(Me-amd)2", "note": "Perhaps lower in rev-vdW-DF2, r²SCAN+rVV10, optB88-vdW and RPBE. The precursor's carbon has no sink in the model's main runs, so any that stays shuts the face, and limits the growth by assumption. A lack of deposition by the precursor alone, or a window's upper end, is therefore no sign that it's stable. In the other limit, if its carbon can also become graphite with no barrier, which may be too easy, the precursor alone first goes on depositing at 150 °C in rev-vdW-DF2. Only bare C atoms and chains become graphite, so any other fragments can jam the face, and delay that by over 100 K. Each functional takes free Co(Me-amd)2 at its own lowest spin, with 1 unpaired electron in rev-vdW-DF2, but 3 in r²SCAN+rVV10. On the face they all began from rev-vdW-DF2's spin, so one that favours another may bind it too weakly, by up to several tenths of an eV.", "rev-vdW-DF2": 323.0, "r²SCAN+rVV10": 323.0, "optB88-vdW": 323.0, "RPBE": 323.0}, {"member": "Co(acac)2", "note": "None up to 923 K in RPBE. Perhaps lower in rev-vdW-DF2, r²SCAN+rVV10 and optB88-vdW. The precursor's carbon has no sink in the model's main runs, so any that stays shuts the face, and limits the growth by assumption. A lack of deposition by the precursor alone, or a window's upper end, is therefore no sign that it's stable. In the other limit, if its carbon can also become graphite with no barrier, which may be too easy, the precursor alone first goes on depositing at 600 °C in rev-vdW-DF2. Only bare C atoms and chains become graphite, so any other fragments can jam the face, and delay that by over 100 K. Each functional takes free Co(acac)2 at its own lowest spin, with 1 unpaired electron in rev-vdW-DF2, but 3 in r²SCAN+rVV10. On the face they all began from rev-vdW-DF2's spin, so one that favours another may bind it too weakly, by up to several tenths of an eV.", "rev-vdW-DF2": 323.0, "r²SCAN+rVV10": 323.0, "optB88-vdW": 323.0}, {"member": "Co(acac)3", "note": "None up to 923 K in RPBE. Perhaps lower in rev-vdW-DF2, r²SCAN+rVV10 and optB88-vdW. The precursor's carbon has no sink in the model's main runs, so any that stays shuts the face, and limits the growth by assumption. A lack of deposition by the precursor alone, or a window's upper end, is therefore no sign that it's stable. In the other limit, if its carbon can also become graphite with no barrier, which may be too easy, the precursor alone first goes on depositing at 550 °C in rev-vdW-DF2. Only bare C atoms and chains become graphite, so any other fragments can jam the face, and delay that by over 100 K.", "rev-vdW-DF2": 323.0, "r²SCAN+rVV10": 323.0, "optB88-vdW": 323.0}, {"member": "Co(iPr-amd)2", "note": "None up to 923 K in RPBE. Perhaps lower in rev-vdW-DF2, r²SCAN+rVV10 and optB88-vdW. As the precursor lands, a ligand already lets go of much of its hold on the metal, so its binding includes that, and its first barriers aren't those of the whole molecule. Whether a search finds such a form is partly chance, and can make similar precursors' binding differ by over 2 eV. The precursor's carbon has no sink in the model's main runs, so any that stays shuts the face, and limits the growth by assumption. A lack of deposition by the precursor alone, or a window's upper end, is therefore no sign that it's stable. In the other limit, if its carbon can also become graphite with no barrier, which may be too easy, the precursor alone first goes on depositing at 475 °C in rev-vdW-DF2. Only bare C atoms and chains become graphite, so any other fragments can jam the face, and delay that by over 100 K. Each functional takes free Co(iPr-amd)2 at its own lowest spin, with 1 unpaired electron in rev-vdW-DF2, but 3 in r²SCAN+rVV10 and 3 in RPBE. On the face they all began from rev-vdW-DF2's spin, so one that favours another may bind it too weakly, by up to several tenths of an eV.", "rev-vdW-DF2": 323.0, "r²SCAN+rVV10": 323.0, "optB88-vdW": 323.0}, {"member": "Co(iPr-dad)2", "note": "None up to 923 K in RPBE. Perhaps lower in rev-vdW-DF2, r²SCAN+rVV10 and optB88-vdW. The precursor's carbon has no sink in the model's main runs, so any that stays shuts the face, and limits the growth by assumption. A lack of deposition by the precursor alone, or a window's upper end, is therefore no sign that it's stable. In the other limit, if its carbon can also become graphite with no barrier, which may be too easy, the precursor alone first goes on depositing at 475 °C in rev-vdW-DF2. Only bare C atoms and chains become graphite, so any other fragments can jam the face, and delay that by over 100 K.", "rev-vdW-DF2": 323.0, "r²SCAN+rVV10": 323.0, "optB88-vdW": 323.0}, {"member": "Co(tmeda)Cl2", "note": "None up to 923 K in RPBE. Perhaps lower in rev-vdW-DF2, r²SCAN+rVV10 and optB88-vdW. The precursor's carbon has no sink in the model's main runs, so any that stays shuts the face, and limits the growth by assumption. A lack of deposition by the precursor alone, or a window's upper end, is therefore no sign that it's stable. In the other limit, if its carbon can also become graphite with no barrier, which may be too easy, the precursor alone first goes on depositing at 500 °C in rev-vdW-DF2. Only bare C atoms and chains become graphite, so any other fragments can jam the face, and delay that by over 100 K.", "rev-vdW-DF2": 323.0, "r²SCAN+rVV10": 323.0, "optB88-vdW": 323.0}, {"member": "Co2(CO)8", "note": "None up to 923 K in RPBE. Any metal from the precursor by itself grows at this compound face's rates, though it would soon cover the face, so such growth may be false. The precursor's carbon has no sink in the model's main runs, so any that stays shuts the face, and limits the growth by assumption. A lack of deposition by the precursor alone, or a window's upper end, is therefore no sign that it's stable. In the other limit, if its carbon can also become graphite with no barrier, which may be too easy, the precursor alone first goes on depositing at 75 °C in rev-vdW-DF2. Only bare C atoms and chains become graphite, so any other fragments can jam the face, and delay that by over 100 K.", "rev-vdW-DF2": 848.0, "r²SCAN+rVV10": 898.0, "optB88-vdW": 823.0}, {"member": "CoCp(CO)2", "note": "Perhaps lower in rev-vdW-DF2, r²SCAN+rVV10 and optB88-vdW. The precursor's carbon has no sink in the model's main runs, so any that stays shuts the face, and limits the growth by assumption. A lack of deposition by the precursor alone, or a window's upper end, is therefore no sign that it's stable. In the other limit, if its carbon can also become graphite with no barrier, which may be too easy, the precursor alone first goes on depositing at 350 °C in rev-vdW-DF2. Only bare C atoms and chains become graphite, so any other fragments can jam the face, and delay that by over 100 K.", "rev-vdW-DF2": 323.0, "r²SCAN+rVV10": 323.0, "optB88-vdW": 323.0}, {"member": "CoCp2", "note": "None up to 923 K in RPBE. Perhaps lower in rev-vdW-DF2, r²SCAN+rVV10 and optB88-vdW. The precursor's carbon has no sink in the model's main runs, so any that stays shuts the face, and limits the growth by assumption. A lack of deposition by the precursor alone, or a window's upper end, is therefore no sign that it's stable. In the other limit, if its carbon can also become graphite with no barrier, which may be too easy, the precursor alone first goes on depositing at 325 °C in rev-vdW-DF2. Only bare C atoms and chains become graphite, so any other fragments can jam the face, and delay that by over 100 K.", "rev-vdW-DF2": 323.0, "r²SCAN+rVV10": 323.0, "optB88-vdW": 323.0}]}, {"quantity": "the lowest temperature at which the precursor by itself goes on depositing if its carbon can also become graphite with no barrier, in K", "methods_and_checks": ["Our own mean-field simulations of thermal ALD on one face of the film, every 25 °C from 50 to 650 °C, with rate constants from plane-wave DFT: rev-vdW-DF2's structures and vibrations, and each functional's single points. Doses are 10 Pa of the precursor for 2 s and 100 Pa of each co-reactant for 10 s. optB88-vdW is close kin to rev-vdW-DF2, and RPBE has no dispersion, which can give a molecule a false barrier to landing. The model has only the film's own surface and buries free carbon only where a quantity says so, so it can miss the decomposition that ends a real window. It assumes that by-products never return, so that an uphill cycle can run, that a dose of Si or B limits itself, and that just one layer of a compound film can react in a cycle, and mixes freely. It also assumes that H and a co-reactant's own species don't crowd the precursor's, though in DFT's layers they do. Many windows rest on that, so a note gives rev-vdW-DF2's value with shared crowding where it differs. Each cycle has its own list of steps, whose choice can change a carbon-bearing precursor's growth hundreds of times, and decide whether there is any. A full layer can jam, since a step's products need their whole size in it, which can give a false lack of growth. Growth can be very sensitive to those sizes: making one residue 7% smaller cut one cycle's a hundredfold, and giving fragments that differ only in H their own sizes, in place of one, moved some onsets by over 200 K, in several functionals alike. Growth counts as the film's where it's near its composition, the precursor doesn't go on depositing with its residues, and no one foreign solid stays favoured, with over one atom a nm² of its foreign elements on the face, through all the doses (in unlimited growth, the precursor's) of the last cycle, or of most of the last ones where they swing. One usually is after some dose, so a real film may be impure. Growth doesn't count as self-limited where a longer dose of the precursor, or of a co-reactant with Al or Zn, was found to raise the deposit steeply, to several layers. All four functionals put every checked deposition from a halide, a carbonyl or RuO4 too far uphill, by about half of its enthalpy's mean size, so a lack of growth, or etching, may be false even where they agree. This model missed our pass mark against published processes (70% of each outcome right, and temperatures within 50 K, better than guessing their median and 75% in order). So did an earlier version, whose cases guided its changes. It ran at its own doses, on flat faces, and is fitted to no case, but wasn't built blind to any. Growth counted, self-limited or not, at any temperature that the paper tried, unless one foreign solid stayed favoured. The figures are rev-vdW-DF2's. Its new cases are too few for a pass. Of 6 processes that grew the metal, it grew it in 3, but all of those are just old cases with one more dose. In 6 that grew an oxide or a nitride, it grew no metal, but nothing else either. For 7 precursors, its temperatures of decomposition were a mean 219 K from the published ones (42% of the absolute temperature; +162 K with its sign), or 120 K (23%; +40 K) if their carbon can become graphite, against 85 K for guessing their median. Many of the published ones are only upper bounds, and one is disputed. On the old cases, which are no test of the changes, it grew the metal in 19 of the 24 that did (RPBE in 4, and rev-vdW-DF2 in 2 if every adsorbate crowds every other), and wrongly in 3 of the 11 that didn't. It was off by 78 K (16%; +58 K) in 18 lowest reported temperatures of growth, against 47 K for guessing, and by 267 K (50%; +255 K) in 8 of decomposition, or 126 K (24%; +37 K) with graphite, against 86 K. Temperatures outside 50 to 650 °C count as those ends, and without graphite 9 of the 15 precursors didn't decompose below 650 °C. Most of the processes that grew the metal burn the ligands of Ru, Rh or Ir, and none confirms the model's growth from a chloride, or of a silicide or an aluminide. The model also missed our pass mark on published processes for Co, Cu, Ni, Pt, W and four nitrides, with no silicide or aluminide among them. They were listed beforehand, but the model was then changed after runs on closely related cycles, and a few weren't calculated. In rev-vdW-DF2 it grew the metal in 13 of 15 that did (7 if every adsorbate crowds every other, and 4 in RPBE), though two of those were only a Cu precursor's own decomposition. The count stayed at 13 until more of nitrogen's steps were added, which made it 14, but that came after these results had been seen, so the gain is no test. It grew the metal in just 2 of 12 more that had been set aside as poorer tests. It grew a conducting nitride in 2 of 10 that did, and only from 450 °C. Of 28 that gave an oxide, another nitride or nothing, it wrongly grew the conductor in 11 (4 with that crowding), and nothing in 14. With O₂ or O₃ as the only co-reactant, all 12 processes of Co, Cu, Ni and W really gave oxides, but it gave the metal in 7. It was off by a mean 122 K (23% of the absolute temperature; +89 K with its sign) in 11 lowest reported temperatures of growth, most of all on the nitrides, against 79 K for guessing their median. In 11 temperatures of decomposition, many only bounds and none on Cu or Ni, it was off by 264 K (51%; +264 K), or 135 K (26%; +84 K) with graphite, against 66 K. Those figures count as 650 °C the 2 that didn't grow below that, and the 7 that didn't decompose (1 with graphite)."], "members": [{"member": "Co(CH2CHCH2)(CO)3", "note": "No temperature can be given in RPBE. Any metal from the precursor by itself grows at this compound face's rates, though it would soon cover the face, so such growth may be false. The precursor's carbon has no sink in the model's main runs, so any that stays shuts the face, and limits the growth by assumption. A lack of deposition by the precursor alone, or a window's upper end, is therefore no sign that it's stable. In the other limit, if its carbon can also become graphite with no barrier, which may be too easy, the precursor alone first goes on depositing at 150 °C in rev-vdW-DF2. Only bare C atoms and chains become graphite, so any other fragments can jam the face, and delay that by over 100 K.", "rev-vdW-DF2": 423.0, "r²SCAN+rVV10": 473.0, "optB88-vdW": 398.0}, {"member": "Co(CO)3(NO)", "note": "No temperature can be given in rev-vdW-DF2, r²SCAN+rVV10 and optB88-vdW. Any metal from the precursor by itself grows at this compound face's rates, though it would soon cover the face, so such growth may be false. The precursor's carbon has no sink in the model's main runs, so any that stays shuts the face, and limits the growth by assumption. A lack of deposition by the precursor alone, or a window's upper end, is therefore no sign that it's stable. In the other limit, if its carbon can also become graphite with no barrier, which may be too easy, the precursor alone still stops up to 650 °C in rev-vdW-DF2. Other residues, or fragments that don't reach bare C, can still shut the face, so that is no sign of stability either. Near or below the simulated amounts of N* and O*, DFT's layers rebuild the face or react, so their saturation is unsure, and a real face may go on reacting.", "RPBE": 848.0}, {"member": "Co(EtCp)2", "note": "No temperature can be given in RPBE. The precursor's carbon has no sink in the model's main runs, so any that stays shuts the face, and limits the growth by assumption. A lack of deposition by the precursor alone, or a window's upper end, is therefore no sign that it's stable. In the other limit, if its carbon can also become graphite with no barrier, which may be too easy, the precursor alone first goes on depositing at 550 °C in rev-vdW-DF2. Only bare C atoms and chains become graphite, so any other fragments can jam the face, and delay that by over 100 K.", "rev-vdW-DF2": 823.0, "r²SCAN+rVV10": 823.0, "optB88-vdW": 798.0}, {"member": "Co(Me-amd)2", "note": "No temperature can be given in RPBE. With shared crowding, 473 K. The precursor's carbon has no sink in the model's main runs, so any that stays shuts the face, and limits the growth by assumption. A lack of deposition by the precursor alone, or a window's upper end, is therefore no sign that it's stable. In the other limit, if its carbon can also become graphite with no barrier, which may be too easy, the precursor alone first goes on depositing at 150 °C in rev-vdW-DF2. Only bare C atoms and chains become graphite, so any other fragments can jam the face, and delay that by over 100 K. Each functional takes free Co(Me-amd)2 at its own lowest spin, with 1 unpaired electron in rev-vdW-DF2, but 3 in r²SCAN+rVV10. On the face they all began from rev-vdW-DF2's spin, so one that favours another may bind it too weakly, by up to several tenths of an eV.", "rev-vdW-DF2": 423.0, "r²SCAN+rVV10": 498.0, "optB88-vdW": 423.0}, {"member": "Co(acac)2", "note": "No temperature can be given in r²SCAN+rVV10 and RPBE. The precursor's carbon has no sink in the model's main runs, so any that stays shuts the face, and limits the growth by assumption. A lack of deposition by the precursor alone, or a window's upper end, is therefore no sign that it's stable. In the other limit, if its carbon can also become graphite with no barrier, which may be too easy, the precursor alone first goes on depositing at 600 °C in rev-vdW-DF2. Only bare C atoms and chains become graphite, so any other fragments can jam the face, and delay that by over 100 K. Each functional takes free Co(acac)2 at its own lowest spin, with 1 unpaired electron in rev-vdW-DF2, but 3 in r²SCAN+rVV10. On the face they all began from rev-vdW-DF2's spin, so one that favours another may bind it too weakly, by up to several tenths of an eV.", "rev-vdW-DF2": 873.0, "optB88-vdW": 923.0}, {"member": "Co(acac)3", "note": "No temperature can be given in RPBE. With shared crowding, 848 K. The precursor's carbon has no sink in the model's main runs, so any that stays shuts the face, and limits the growth by assumption. A lack of deposition by the precursor alone, or a window's upper end, is therefore no sign that it's stable. In the other limit, if its carbon can also become graphite with no barrier, which may be too easy, the precursor alone first goes on depositing at 550 °C in rev-vdW-DF2. Only bare C atoms and chains become graphite, so any other fragments can jam the face, and delay that by over 100 K.", "rev-vdW-DF2": 823.0, "r²SCAN+rVV10": 898.0, "optB88-vdW": 873.0}, {"member": "Co(iPr-amd)2", "note": "No temperature can be given in r²SCAN+rVV10 and RPBE. As the precursor lands, a ligand already lets go of much of its hold on the metal, so its binding includes that, and its first barriers aren't those of the whole molecule. Whether a search finds such a form is partly chance, and can make similar precursors' binding differ by over 2 eV. The precursor's carbon has no sink in the model's main runs, so any that stays shuts the face, and limits the growth by assumption. A lack of deposition by the precursor alone, or a window's upper end, is therefore no sign that it's stable. In the other limit, if its carbon can also become graphite with no barrier, which may be too easy, the precursor alone first goes on depositing at 475 °C in rev-vdW-DF2. Only bare C atoms and chains become graphite, so any other fragments can jam the face, and delay that by over 100 K. Each functional takes free Co(iPr-amd)2 at its own lowest spin, with 1 unpaired electron in rev-vdW-DF2, but 3 in r²SCAN+rVV10 and 3 in RPBE. On the face they all began from rev-vdW-DF2's spin, so one that favours another may bind it too weakly, by up to several tenths of an eV.", "rev-vdW-DF2": 748.0, "optB88-vdW": 723.0}, {"member": "Co(iPr-dad)2", "note": "No temperature can be given in RPBE. The precursor's carbon has no sink in the model's main runs, so any that stays shuts the face, and limits the growth by assumption. A lack of deposition by the precursor alone, or a window's upper end, is therefore no sign that it's stable. In the other limit, if its carbon can also become graphite with no barrier, which may be too easy, the precursor alone first goes on depositing at 475 °C in rev-vdW-DF2. Only bare C atoms and chains become graphite, so any other fragments can jam the face, and delay that by over 100 K.", "rev-vdW-DF2": 748.0, "r²SCAN+rVV10": 923.0, "optB88-vdW": 698.0}, {"member": "Co(tmeda)Cl2", "note": "No temperature can be given in RPBE. With shared crowding, 873 K. The precursor's carbon has no sink in the model's main runs, so any that stays shuts the face, and limits the growth by assumption. A lack of deposition by the precursor alone, or a window's upper end, is therefore no sign that it's stable. In the other limit, if its carbon can also become graphite with no barrier, which may be too easy, the precursor alone first goes on depositing at 500 °C in rev-vdW-DF2. Only bare C atoms and chains become graphite, so any other fragments can jam the face, and delay that by over 100 K.", "rev-vdW-DF2": 773.0, "r²SCAN+rVV10": 898.0, "optB88-vdW": 798.0}, {"member": "Co2(CO)8", "note": "Perhaps lower in optB88-vdW and RPBE. Any metal from the precursor by itself grows at this compound face's rates, though it would soon cover the face, so such growth may be false. The precursor's carbon has no sink in the model's main runs, so any that stays shuts the face, and limits the growth by assumption. A lack of deposition by the precursor alone, or a window's upper end, is therefore no sign that it's stable. In the other limit, if its carbon can also become graphite with no barrier, which may be too easy, the precursor alone first goes on depositing at 75 °C in rev-vdW-DF2. Only bare C atoms and chains become graphite, so any other fragments can jam the face, and delay that by over 100 K.", "rev-vdW-DF2": 348.0, "r²SCAN+rVV10": 373.0, "optB88-vdW": 323.0, "RPBE": 323.0}, {"member": "CoCp(CO)2", "note": "With shared crowding, 673 K. The precursor's carbon has no sink in the model's main runs, so any that stays shuts the face, and limits the growth by assumption. A lack of deposition by the precursor alone, or a window's upper end, is therefore no sign that it's stable. In the other limit, if its carbon can also become graphite with no barrier, which may be too easy, the precursor alone first goes on depositing at 350 °C in rev-vdW-DF2. Only bare C atoms and chains become graphite, so any other fragments can jam the face, and delay that by over 100 K.", "rev-vdW-DF2": 623.0, "r²SCAN+rVV10": 598.0, "optB88-vdW": 673.0, "RPBE": 648.0}, {"member": "CoCp2", "note": "No temperature can be given in RPBE. With shared crowding, 648 K. The precursor's carbon has no sink in the model's main runs, so any that stays shuts the face, and limits the growth by assumption. A lack of deposition by the precursor alone, or a window's upper end, is therefore no sign that it's stable. In the other limit, if its carbon can also become graphite with no barrier, which may be too easy, the precursor alone first goes on depositing at 325 °C in rev-vdW-DF2. Only bare C atoms and chains become graphite, so any other fragments can jam the face, and delay that by over 100 K.", "rev-vdW-DF2": 598.0, "r²SCAN+rVV10": 573.0, "optB88-vdW": 623.0}], "agreement": {"all methods but RPBE": {"on_each_member's_sign": {"agree": 11, "disagree": 0}, "on_each_pair's_order": {"agree": 44, "disagree": 2, "too_close_to_tell": 9}}, "all methods": {"on_each_member's_sign": {"agree": 11, "disagree": 0}, "on_each_pair's_order": {"agree": 44, "disagree": 2, "too_close_to_tell": 9}}, "optB88-vdW against rev-vdW-DF2": {"on_each_member's_sign": {"agree": 11, "disagree": 0}, "on_each_pair's_order": {"agree": 47, "disagree": 0, "too_close_to_tell": 8}, "mean_difference": 4.55, "mean_absolute_difference_as_percent_of_the_mean_size": 4.9, "mean_absolute_difference_in_changes_between_members_as_percent_of_their_mean_size": 19.9}, "r²SCAN+rVV10 against rev-vdW-DF2": {"on_each_member's_sign": {"agree": 9, "disagree": 0}, "on_each_pair's_order": {"agree": 28, "disagree": 2, "too_close_to_tell": 6}, "mean_difference": 52.8, "mean_absolute_difference_as_percent_of_the_mean_size": 10.3, "mean_absolute_difference_in_changes_between_members_as_percent_of_their_mean_size": 36.7}, "RPBE against rev-vdW-DF2": {"on_each_member's_sign": {"agree": 2, "disagree": 0}, "on_each_pair's_order": {"agree": 1, "disagree": 0}, "mean_difference": 0.0, "mean_absolute_difference_as_percent_of_the_mean_size": 5.1, "mean_absolute_difference_in_changes_between_members_as_percent_of_their_mean_size": 18.2}}}, {"quantity": "the width of the film's window of self-limited growth up to 400 °C, in K (25 for each temperature in it)", "methods_and_checks": ["Our own mean-field simulations of thermal ALD on one face of the film, every 25 °C from 50 to 650 °C, with rate constants from plane-wave DFT: rev-vdW-DF2's structures and vibrations, and each functional's single points. Doses are 10 Pa of the precursor for 2 s and 100 Pa of each co-reactant for 10 s. optB88-vdW is close kin to rev-vdW-DF2, and RPBE has no dispersion, which can give a molecule a false barrier to landing. The model has only the film's own surface and buries free carbon only where a quantity says so, so it can miss the decomposition that ends a real window. It assumes that by-products never return, so that an uphill cycle can run, that a dose of Si or B limits itself, and that just one layer of a compound film can react in a cycle, and mixes freely. It also assumes that H and a co-reactant's own species don't crowd the precursor's, though in DFT's layers they do. Many windows rest on that, so a note gives rev-vdW-DF2's value with shared crowding where it differs. Each cycle has its own list of steps, whose choice can change a carbon-bearing precursor's growth hundreds of times, and decide whether there is any. A full layer can jam, since a step's products need their whole size in it, which can give a false lack of growth. Growth can be very sensitive to those sizes: making one residue 7% smaller cut one cycle's a hundredfold, and giving fragments that differ only in H their own sizes, in place of one, moved some onsets by over 200 K, in several functionals alike. Growth counts as the film's where it's near its composition, the precursor doesn't go on depositing with its residues, and no one foreign solid stays favoured, with over one atom a nm² of its foreign elements on the face, through all the doses (in unlimited growth, the precursor's) of the last cycle, or of most of the last ones where they swing. One usually is after some dose, so a real film may be impure. Growth doesn't count as self-limited where a longer dose of the precursor, or of a co-reactant with Al or Zn, was found to raise the deposit steeply, to several layers. All four functionals put every checked deposition from a halide, a carbonyl or RuO4 too far uphill, by about half of its enthalpy's mean size, so a lack of growth, or etching, may be false even where they agree. This model missed our pass mark against published processes (70% of each outcome right, and temperatures within 50 K, better than guessing their median and 75% in order). So did an earlier version, whose cases guided its changes. It ran at its own doses, on flat faces, and is fitted to no case, but wasn't built blind to any. Growth counted, self-limited or not, at any temperature that the paper tried, unless one foreign solid stayed favoured. The figures are rev-vdW-DF2's. Its new cases are too few for a pass. Of 6 processes that grew the metal, it grew it in 3, but all of those are just old cases with one more dose. In 6 that grew an oxide or a nitride, it grew no metal, but nothing else either. For 7 precursors, its temperatures of decomposition were a mean 219 K from the published ones (42% of the absolute temperature; +162 K with its sign), or 120 K (23%; +40 K) if their carbon can become graphite, against 85 K for guessing their median. Many of the published ones are only upper bounds, and one is disputed. On the old cases, which are no test of the changes, it grew the metal in 19 of the 24 that did (RPBE in 4, and rev-vdW-DF2 in 2 if every adsorbate crowds every other), and wrongly in 3 of the 11 that didn't. It was off by 78 K (16%; +58 K) in 18 lowest reported temperatures of growth, against 47 K for guessing, and by 267 K (50%; +255 K) in 8 of decomposition, or 126 K (24%; +37 K) with graphite, against 86 K. Temperatures outside 50 to 650 °C count as those ends, and without graphite 9 of the 15 precursors didn't decompose below 650 °C. Most of the processes that grew the metal burn the ligands of Ru, Rh or Ir, and none confirms the model's growth from a chloride, or of a silicide or an aluminide. The model also missed our pass mark on published processes for Co, Cu, Ni, Pt, W and four nitrides, with no silicide or aluminide among them. They were listed beforehand, but the model was then changed after runs on closely related cycles, and a few weren't calculated. In rev-vdW-DF2 it grew the metal in 13 of 15 that did (7 if every adsorbate crowds every other, and 4 in RPBE), though two of those were only a Cu precursor's own decomposition. The count stayed at 13 until more of nitrogen's steps were added, which made it 14, but that came after these results had been seen, so the gain is no test. It grew the metal in just 2 of 12 more that had been set aside as poorer tests. It grew a conducting nitride in 2 of 10 that did, and only from 450 °C. Of 28 that gave an oxide, another nitride or nothing, it wrongly grew the conductor in 11 (4 with that crowding), and nothing in 14. With O₂ or O₃ as the only co-reactant, all 12 processes of Co, Cu, Ni and W really gave oxides, but it gave the metal in 7. It was off by a mean 122 K (23% of the absolute temperature; +89 K with its sign) in 11 lowest reported temperatures of growth, most of all on the nitrides, against 79 K for guessing their median. In 11 temperatures of decomposition, many only bounds and none on Cu or Ni, it was off by 264 K (51%; +264 K), or 135 K (26%; +84 K) with graphite, against 66 K. Those figures count as 650 °C the 2 that didn't grow below that, and the 7 that didn't decompose (1 with graphite)."], "members": [{"member": "Co(CH2CHCH2)(CO)3", "note": "Any metal from the precursor by itself grows at this compound face's rates, though it would soon cover the face, so such growth may be false. The precursor's carbon has no sink in the model's main runs, so any that stays shuts the face, and limits the growth by assumption. A lack of deposition by the precursor alone, or a window's upper end, is therefore no sign that it's stable. In the other limit, if its carbon can also become graphite with no barrier, which may be too easy, the precursor alone first goes on depositing at 150 °C in rev-vdW-DF2. Only bare C atoms and chains become graphite, so any other fragments can jam the face, and delay that by over 100 K. In rev-vdW-DF2 at 375 to 400 °C a dose converts or removes nearly all of the main solid in the one layer within reach, so with a deeper reach it might go on.", "rev-vdW-DF2": 0.0, "r²SCAN+rVV10": 0.0, "optB88-vdW": 0.0, "RPBE": 0.0}, {"member": "Co(CO)3(NO)", "note": "Any metal from the precursor by itself grows at this compound face's rates, though it would soon cover the face, so such growth may be false. The precursor's carbon has no sink in the model's main runs, so any that stays shuts the face, and limits the growth by assumption. A lack of deposition by the precursor alone, or a window's upper end, is therefore no sign that it's stable. In the other limit, if its carbon can also become graphite with no barrier, which may be too easy, the precursor alone still stops up to 650 °C in rev-vdW-DF2. Other residues, or fragments that don't reach bare C, can still shut the face, so that is no sign of stability either. Near or below the simulated amounts of N* and O*, DFT's layers rebuild the face or react, so their saturation is unsure, and a real face may go on reacting.", "rev-vdW-DF2": 0.0, "r²SCAN+rVV10": 0.0, "optB88-vdW": 0.0, "RPBE": 0.0}, {"member": "Co(EtCp)2", "note": "The precursor's carbon has no sink in the model's main runs, so any that stays shuts the face, and limits the growth by assumption. A lack of deposition by the precursor alone, or a window's upper end, is therefore no sign that it's stable. In the other limit, if its carbon can also become graphite with no barrier, which may be too easy, the precursor alone first goes on depositing at 550 °C in rev-vdW-DF2. Only bare C atoms and chains become graphite, so any other fragments can jam the face, and delay that by over 100 K.", "rev-vdW-DF2": 0.0, "r²SCAN+rVV10": 0.0, "optB88-vdW": 0.0, "RPBE": 0.0}, {"member": "Co(Me-amd)2", "note": "With shared crowding, 0 K. The precursor's own deposition leaves 0 K of rev-vdW-DF2's window if its carbon can also become graphite with no barrier. At 375 °C rev-vdW-DF2 favours solid C after Co(Me-amd)2, by 1.07 eV an atom; and AlN after Al(N(CH3)2)3, by 1.19 eV an atom. The model keeps such atoms on top, for another dose to remove, so a real film may be less pure, or that solid. The precursor's carbon has no sink in the model's main runs, so any that stays shuts the face, and limits the growth by assumption. A lack of deposition by the precursor alone, or a window's upper end, is therefore no sign that it's stable. In the other limit, if its carbon can also become graphite with no barrier, which may be too easy, the precursor alone first goes on depositing at 150 °C in rev-vdW-DF2. Only bare C atoms and chains become graphite, so any other fragments can jam the face, and delay that by over 100 K. Each functional takes free Co(Me-amd)2 at its own lowest spin, with 1 unpaired electron in rev-vdW-DF2, but 3 in r²SCAN+rVV10. On the face they all began from rev-vdW-DF2's spin, so one that favours another may bind it too weakly, by up to several tenths of an eV. In rev-vdW-DF2 at 400 °C a dose converts or removes nearly all of the main solid in the one layer within reach, so with a deeper reach it might go on.", "r²SCAN+rVV10": 0.0, "optB88-vdW": 50.0, "RPBE": 0.0}, {"member": "Co(acac)2", "note": "The precursor's carbon has no sink in the model's main runs, so any that stays shuts the face, and limits the growth by assumption. A lack of deposition by the precursor alone, or a window's upper end, is therefore no sign that it's stable. In the other limit, if its carbon can also become graphite with no barrier, which may be too easy, the precursor alone first goes on depositing at 600 °C in rev-vdW-DF2. Only bare C atoms and chains become graphite, so any other fragments can jam the face, and delay that by over 100 K. Each functional takes free Co(acac)2 at its own lowest spin, with 1 unpaired electron in rev-vdW-DF2, but 3 in r²SCAN+rVV10. On the face they all began from rev-vdW-DF2's spin, so one that favours another may bind it too weakly, by up to several tenths of an eV.", "rev-vdW-DF2": 0.0, "r²SCAN+rVV10": 0.0, "optB88-vdW": 0.0, "RPBE": 0.0}, {"member": "Co(acac)3", "note": "The precursor's carbon has no sink in the model's main runs, so any that stays shuts the face, and limits the growth by assumption. A lack of deposition by the precursor alone, or a window's upper end, is therefore no sign that it's stable. In the other limit, if its carbon can also become graphite with no barrier, which may be too easy, the precursor alone first goes on depositing at 550 °C in rev-vdW-DF2. Only bare C atoms and chains become graphite, so any other fragments can jam the face, and delay that by over 100 K.", "rev-vdW-DF2": 0.0, "r²SCAN+rVV10": 0.0, "optB88-vdW": 0.0, "RPBE": 0.0}, {"member": "Co(iPr-amd)2", "note": "As the precursor lands, a ligand already lets go of much of its hold on the metal, so its binding includes that, and its first barriers aren't those of the whole molecule. Whether a search finds such a form is partly chance, and can make similar precursors' binding differ by over 2 eV. The precursor's carbon has no sink in the model's main runs, so any that stays shuts the face, and limits the growth by assumption. A lack of deposition by the precursor alone, or a window's upper end, is therefore no sign that it's stable. In the other limit, if its carbon can also become graphite with no barrier, which may be too easy, the precursor alone first goes on depositing at 475 °C in rev-vdW-DF2. Only bare C atoms and chains become graphite, so any other fragments can jam the face, and delay that by over 100 K. Each functional takes free Co(iPr-amd)2 at its own lowest spin, with 1 unpaired electron in rev-vdW-DF2, but 3 in r²SCAN+rVV10 and 3 in RPBE. On the face they all began from rev-vdW-DF2's spin, so one that favours another may bind it too weakly, by up to several tenths of an eV.", "rev-vdW-DF2": 0.0, "r²SCAN+rVV10": 0.0, "optB88-vdW": 0.0, "RPBE": 0.0}, {"member": "Co(iPr-dad)2", "note": "The precursor's carbon has no sink in the model's main runs, so any that stays shuts the face, and limits the growth by assumption. A lack of deposition by the precursor alone, or a window's upper end, is therefore no sign that it's stable. In the other limit, if its carbon can also become graphite with no barrier, which may be too easy, the precursor alone first goes on depositing at 475 °C in rev-vdW-DF2. Only bare C atoms and chains become graphite, so any other fragments can jam the face, and delay that by over 100 K.", "rev-vdW-DF2": 0.0, "r²SCAN+rVV10": 0.0, "optB88-vdW": 0.0, "RPBE": 0.0}, {"member": "Co(tmeda)Cl2", "note": "The precursor's carbon has no sink in the model's main runs, so any that stays shuts the face, and limits the growth by assumption. A lack of deposition by the precursor alone, or a window's upper end, is therefore no sign that it's stable. In the other limit, if its carbon can also become graphite with no barrier, which may be too easy, the precursor alone first goes on depositing at 500 °C in rev-vdW-DF2. Only bare C atoms and chains become graphite, so any other fragments can jam the face, and delay that by over 100 K. At 325 °C in r²SCAN+rVV10, where no growth is given, Co starts to deposit within 200 more cycles, though perhaps not as the pure film. A functional was run so long at one temperature at most, so growth may start late at others too.", "rev-vdW-DF2": 0.0, "r²SCAN+rVV10": 0.0, "RPBE": 0.0}, {"member": "Co2(CO)8", "note": "Any metal from the precursor by itself grows at this compound face's rates, though it would soon cover the face, so such growth may be false. The precursor's carbon has no sink in the model's main runs, so any that stays shuts the face, and limits the growth by assumption. A lack of deposition by the precursor alone, or a window's upper end, is therefore no sign that it's stable. In the other limit, if its carbon can also become graphite with no barrier, which may be too easy, the precursor alone first goes on depositing at 75 °C in rev-vdW-DF2. Only bare C atoms and chains become graphite, so any other fragments can jam the face, and delay that by over 100 K.", "rev-vdW-DF2": 0.0, "r²SCAN+rVV10": 0.0, "optB88-vdW": 0.0, "RPBE": 0.0}, {"member": "CoCl2", "note": "With shared crowding, 0 K. At 175 °C rev-vdW-DF2 favours solid CoCl2 after CoCl2, by 0.05 eV an atom; and C after Al(N(CH3)2)3, by 1.14 eV an atom; and AlN after H2, by 0.97 eV an atom. The model keeps such atoms on top, for another dose to remove, so a real film may be less pure, or that solid. For this halide the functionals may err downhill. rev-vdW-DF2's enthalpy of 1/2 [CoCl2]2(g) → Co(s) + Cl2(g) at 25 °C is 0.99 eV, 40% under ωB97M-V's 1.66 (which uses the metal's measured sublimation), and optB88-vdW's is near it. So their growth, above all by the precursor alone, may be false or begin too cold. Any metal from the precursor by itself grows at this compound face's rates, though it would soon cover the face, so such growth may be false. AlCl3 leaves as fast as its vapour pressure in the model allows at 50 °C in optB88-vdW. That rate is an upper bound, and the pressure can be several powers of ten off, so any etching, onset or end of growth there is unsure. In rev-vdW-DF2 CoCl2's dose is over 10,000 times its vapour pressure at 50 to 225 °C, so it would probably just condense there. The model doesn't let it, so any growth there may be false. In rev-vdW-DF2 at 175 to 400 °C a dose converts or removes nearly all of the main solid in the one layer within reach, so with a deeper reach it might go on. Near or below the simulated amounts of Cl*, DFT's layers rebuild the face or react, so their saturation is unsure, and a real face may go on reacting.", "optB88-vdW": 0.0, "RPBE": 0.0}, {"member": "CoCp(CO)2", "note": "The precursor's carbon has no sink in the model's main runs, so any that stays shuts the face, and limits the growth by assumption. A lack of deposition by the precursor alone, or a window's upper end, is therefore no sign that it's stable. In the other limit, if its carbon can also become graphite with no barrier, which may be too easy, the precursor alone first goes on depositing at 350 °C in rev-vdW-DF2. Only bare C atoms and chains become graphite, so any other fragments can jam the face, and delay that by over 100 K. At 325 °C in r²SCAN+rVV10; 400 °C in optB88-vdW the cycles don't settle, but swing, and their mean is given. Such swings need the model's uniform layer, and may not be real. In rev-vdW-DF2 at 350 °C a dose converts or removes nearly all of the main solid in the one layer within reach, so with a deeper reach it might go on.", "rev-vdW-DF2": 0.0, "optB88-vdW": 0.0, "RPBE": 0.0}, {"member": "CoCp2", "note": "The precursor's carbon has no sink in the model's main runs, so any that stays shuts the face, and limits the growth by assumption. A lack of deposition by the precursor alone, or a window's upper end, is therefore no sign that it's stable. In the other limit, if its carbon can also become graphite with no barrier, which may be too easy, the precursor alone first goes on depositing at 325 °C in rev-vdW-DF2. Only bare C atoms and chains become graphite, so any other fragments can jam the face, and delay that by over 100 K. In rev-vdW-DF2 at 375 °C a dose converts or removes nearly all of the main solid in the one layer within reach, so with a deeper reach it might go on.", "rev-vdW-DF2": 0.0, "r²SCAN+rVV10": 0.0, "optB88-vdW": 0.0, "RPBE": 0.0}, {"member": "CoH(PF3)4", "note": "Any metal from the precursor by itself grows at this compound face's rates, though it would soon cover the face, so such growth may be false. AlF leaves as fast as its vapour pressure in the model allows at 275 °C in rev-vdW-DF2. That rate is an upper bound, and the pressure can be several powers of ten off, so any etching, onset or end of growth there is unsure.", "rev-vdW-DF2": 0.0, "r²SCAN+rVV10": 0.0, "optB88-vdW": 0.0, "RPBE": 0.0}]}]}